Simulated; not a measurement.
{"formula": "Y3PO3", "space_group": "C2/m", "property": "orbital make-up of the electronic states", "method": {"name": "r²SCAN, with Löwdin's projections of the states", "program": "our DFT code", "known_error": "In our tests on 61 crystals, our DFT code and VASP agreed within 0.05 eV on a centre and 1 point on a share nine times in ten, but another choice of orbitals often changes a share by 10 to 60% of itself, and typically moves a centre by 0.1 eV, or by 0.3 for an early metal's d and 0.7 for a metal's p."}, "notes": ["Our DFT code projects the states on free atoms' orbitals, made orthogonal by Löwdin's method, and our own script averages over energy, so counts and shares are approximate.", "A shell's centre is the mean energy of the middle 80% of its filled states, over all its element's atoms, and its marks are the means around their 10% and 90% points. Its count includes its share of the bonds, so a formally empty shell has one too.", "What a shell has below the lowest energy that is counted, as in the 2s bands of N, O and F, is left out, so its count can be short.", "Energies are from the valence-band top, and states are counted down to −12 eV. A shell may have gaps between its marks, so its centre is a mean and needn't be a level. Weight in a distant band can pull a mark far out, and the centre too.", "The shares of the highest filled and the lowest empty state are means over any states that are degenerate with them. Those within 0.3 eV can differ, since a flatter band nearby can outweigh that state.", "The rest of the states lies in shells that aren't named, such as most elements' outer s, or in no orbital, as between the atoms. Most metals' empty p shells aren't projected on, so their neighbours' counts and shares take in part of that weight.", "The d shell of Y is wide enough to take in part of the neighbours' states, so its weight in the filled states can be too high.", "The remaining notes are on the crystal's structure and ground state.", "The gap in r²SCAN is typically 20 to 30% too narrow, by our tests."], "structure": {"cell": {"a": 12.798, "b": 3.699, "c": 11.544, "beta": 118.67}, "sites": [["Y", "4i", 0.1129, 0, 0.4425], ["Y", "4i", 0.1256, 0, 0.8896], ["Y", "4i", 0.3299, 0, 0.785], ["P", "4i", 0.3815, 0, 0.316], ["O", "4i", 0.0675, 0, 0.201], ["O", "4i", 0.3104, 0, 0.5883], ["O", "4i", 0.3357, 0, 0.9853]], "relaxed_in": "r²SCAN", "starting_structure": "a guess, made by putting other elements into a known structure and scaling its cell"}, "values": {"filled_shells": {"Y 4d": {"electrons_per_atom": 1.4, "centre_eV": -4.42, "lower_mark_eV": -6.9, "upper_mark_eV": -1.5}, "P 3p": {"electrons_per_atom": 4.2, "centre_eV": -1.89, "lower_mark_eV": -3.3, "upper_mark_eV": -0.9}, "O 2p": {"electrons_per_atom": 4.9, "centre_eV": -4.72, "lower_mark_eV": -5.7, "upper_mark_eV": -3.5}}, "shares_within_0.3_eV_of_the_valence_band_top_percent": {"P 3p": 74, "Y 4d": 19, "O 2p": 5, "the rest": 3}, "shares_within_0.3_eV_of_the_conduction_band_bottom_percent": {"Y 4d": 80, "O 2p": 6, "P 3p": 1, "the rest": 14}, "shares_of_the_highest_filled_state_percent": {"P 3p": 75, "Y 4d": 17, "O 2p": 6, "the rest": 1}, "shares_of_the_lowest_empty_state_percent": {"Y 4d": 79, "O 2p": 8, "the rest": 13}}, "ground_state": {"method": "r²SCAN", "program": "our DFT code", "energy_above_hull_meV_per_atom": 99, "magnetic_order": "none"}, "run_times": {"this_property": ["Our DFT code, r²SCAN single point with density of states (14 atoms, 7×7×7 k-mesh, 16×16×16 k-mesh for the density of states): 1.9 min on 16 vCPUs (AMD EPYC)."]}}